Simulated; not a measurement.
{"what": "One Ar atom of 25 eV hits a rearranged form of amorphous SiO₂ with F, along the normal, as an ion from a plasma would", "aimed_at": "a point 0.1 Å from the middle of the widest gap between the top atoms", "series": "Other records change one of the energy, the projectile, the angle, the aim and the surface.", "method": "Born–Oppenheimer dynamics on r²SCAN forces from plane-wave PAW DFT in VASP, at a cutoff of 400 eV, with the PAW files O_GW_new, Si_GW, H_GW, F_GW_new and Ar_GW, the Γ point, Gaussian smearing of 0.08 eV and no dipole correction. Our script moved the atoms by velocity Verlet, with a varying time step. The slab was relaxed in r²SCAN, to forces of 0.12 eV/Å, and starts at rest, with no thermal or zero-point motion. The Ar arrives as a neutral atom with 25 eV far from the surface, and stands for an ion that has been neutralised on its way in. The atoms at the slab's back are on weak springs, with friction and a mass of at least 16 daltons, so that they take up the shock as a deep solid would. Atoms over 6.8 Å to the side of the first contact have a weaker friction, which takes up what would have spread sideways, unless the projectile has touched them or they're off their sites. Spin-polarised states are tried as atoms come loose. They're also tried every 70 steps while a bond is broken. If a trial's state is lower, and the atom or group that gains the moment is loose, that gets the difference back as motion, having been pulled back by too high a state. Otherwise the difference is lost. Whatever comes clear of the slab is taken out of the cell, and its energy is corrected for the rest of its way by calculating it and the slab apart. The run ends 60 fs after the last atom had 1 eV or was on its way out, or at a limit of time or steps. It goes on for up to 510 fs after the hardest collision while a halogen, or a projectile heavier than He, is driven in and most of the energy is potential, since it may then rebound. If a bond has changed, an atom other than H is over 2 Å from its place, or the slab has gained or lost an atom, it's then relaxed with its back held, which is a sudden quench.", "surface": "The slab was cut from a glass that the learned potential PET-MAD-S 1.6 quenched from the melt, and that r²SCAN+rVV10 relaxed to zero stress. Its lower part is held, and the cut bonds there are capped with H or OH. That potential chose which silanols to condense, and annealed the top, and r²SCAN+rVV10 then chose among several forms. F took the place of every silanol's OH, and one Si bears two. This is one patch of 1.5 nm² of one glass, whose sites differ from each other and from other patches'. It has strained small rings, and hollows about 5 Å deep. Its highest filled level lies at its back. All that, and any count in its name, describes the surface as it was first made. A further search with nothing added, on learned potentials and then in DFT, found a rearranged form, which is the start here. Its energy against the first, in eV a cell, is -1.61 in r²SCAN+rVV10, -1.81 in RPBE and -1.60 in rev-vdW-DF2. Back bonds broken: 3 Si–O. New ones: 3 Si–O. A real surface needn't have this form. For this impact it was repeated sideways, to 2 times the area. The cell is Si₅₈O₁₀₈F₁₂H₁₂, over 290 Å², and 10.7 Å thick. Here only 38 atoms count as its back, and the rest are free.", "known_errors": "This is one trajectory, and no yield or mean. The first collision changes smoothly with the aim and the energy, but what leaves and what damage stays can change wholly with a shift of a few tenths of an Å, as a real surface's vibrations would bring. The surface is undamaged, where one under a plasma is soon disordered. The electrons stay in their ground state, so an ion's neutralisation energy and any heating of the electrons are left out. Along the part of its path that lies no more than 1 Å outside the slab, Lindhard and Scharff's formula puts the projectile's loss to them at 1.8 eV (7% of its energy), which is only a rough guide for so slow an atom, and ignores the slab's gap, which should lessen it. The usual cells' sizes and frictions were tested with the learned potential NEP89 and a ZBL repulsion, on 780 impacts of Ar at 25 to 75 eV on 13 surfaces, against cells of about 800 to 1,500 atoms, which for the amorphous ones were wider but no deeper. The projectile's fate was the same in 97%, and the energy that it kept differed by a mean 0.4% of the impact's. Where either cell lost an atom off its top, both lost as many in about 70%. The counts of broken bonds differed by 28% of their mean. This sort of impact hasn't been checked against measurements.", "doubts": ["Some of these results are doubtful; see the notes after them."], "depths": "Depths count down from the host's top, which is the highest atom of its own elements in the slab at rest, outside any loose molecule, and are negative above that. Bonds are judged by distance.", "first_atoms_near_the_line_of_flight_in_r²SCAN": [{"atom": "F", "depth_Å": 0.51, "off_the_line_by_Å": 1.84, "bonded_to": "1 Si", "its_shortest_bond_Å": 1.58, "Bader_charge_e": -0.83}, {"atom": "O", "depth_Å": 1.22, "off_the_line_by_Å": 1.56, "bonded_to": "2 Si", "its_shortest_bond_Å": 1.61, "Bader_charge_e": -1.6}, {"atom": "Si", "depth_Å": 1.35, "off_the_line_by_Å": 1.93, "bonded_to": "3 O and 1 F", "its_shortest_bond_Å": 1.58, "Bader_charge_e": 3.24}, {"atom": "O", "depth_Å": 3.6, "off_the_line_by_Å": 1.29, "bonded_to": "2 Si", "its_shortest_bond_Å": 1.62, "Bader_charge_e": -1.62}], "outcome_in_r²SCAN": "The Ar is reflected, and keeps 0.55 eV (2.2% of its energy). Nothing else leaves within 554 fs. Once relaxed, atoms of the slab that have moved by over 1 Å: 1 Si and 2 O (the deepest began 6.3 Å beneath the host's top), of which 1 took a like atom's place. The furthest move is 1.94 Å. Bonds between its remaining atoms that are broken: 2 Si–O. New ones: 2 Si–O (1.59 to 1.86 Å).", "the_trajectory_in_r²SCAN": {"fs": 554, "steps": 221, "the_projectile's_greatest_depth_Å": 2.98, "its_closest_approaches_Å": {"F": 2.05, "O": 1.73, "Si": 1.98}, "what_came_clear": [{"what": "Ar", "through": "the top", "clear_after_fs": 494, "kinetic_energy_far_away_eV": 0.55, "degrees_from_the_normal": 37, "turned_by_degrees": 143, "cost_of_the_rest_of_its_way_when_taken_out_eV": 0.02}], "greatest_kinetic_energy_of_one_of_the_slab's_atoms_eV": {"O": {"in_the_trajectory": 5.77, "from_a_head-on_collision_of_two_free_atoms": 20.42}, "Si": {"in_the_trajectory": 1.84, "from_a_head-on_collision_of_two_free_atoms": 24.24}, "F": {"in_the_trajectory": 1.29, "from_a_head-on_collision_of_two_free_atoms": 21.84}}, "where_the_energy_is_at_the_end_eV": {"the_motion_of_all_that_left": 0.56, "the_motion_of_all_that_stayed": 4.15, "potential_energy": 8.38, "taken_up_by_friction": 13.15, "lost_by_the_total's_error": -1.24}, "some_steps": {"columns": ["fs", "the projectile's depth, Å", "its kinetic energy, eV", "its nearest atom, Å", "the slab's kinetic energy, eV", "the potential energy, eV"], "rows": [[1.2, -2.16, 25.02, "F 3.25", 0.0, -0.02], [7.1, -1.51, 24.92, "F 2.74", 0.0, 0.08], [13.0, -0.87, 24.17, "F 2.31", 0.02, 0.81], [19.2, -0.22, 21.53, "F 2.06", 0.3, 3.17], [25.8, 0.42, 18.16, "O 1.97", 2.05, 4.8], [32.8, 1.03, 17.71, "O 2.25", 4.05, 3.22], [39.8, 1.61, 17.54, "O 2.41", 3.43, 4.03], [47.0, 2.18, 14.98, "O 2.13", 2.53, 7.48], [55.6, 2.69, 6.56, "O 1.73", 5.83, 12.64], [118.0, 2.71, 0.63, "O 2.68", 9.09, 14.94], [224.2, 1.16, 0.68, "F 2.87", 7.68, 13.8], [335.9, -0.24, 0.55, "F 2.87", 7.28, 10.86], [482.4, -2.25, 0.58, "F 3.51", 4.64, 9.6], [524.4, null, null, null, 4.26, 8.9]]}}, "the_hardest_collision": {"about": "The step with the greatest force on the projectile, before anything had left. Its potential energy counts from the slab at rest and the projectile far away, and is a single point in each method on r²SCAN's structures.", "fs": 55.6, "depth_Å": 2.69, "nearest_atom": "O", "distance_Å": 1.73, "r²SCAN_force_eV_per_Å": 20.0, "the_projectile's_kinetic_energy_eV": 6.56, "potential_energy_eV": {"r²SCAN": 12.65, "r²SCAN+rVV10": 12.4, "PBEsol": 11.79, "RPBE": 12.96}, "the_methods'_spread": "1.17 eV, which is 5% of the impact's energy", "potential_energy_in_tests_eV": {"r²SCAN with a cutoff of 600 eV": 12.55}}, "afterwards": {"about": "The slab was relaxed in r²SCAN to forces of 0.07 eV/Å, which can leave a few tenths of an eV of strain. The lasting energy is that of this slab, and of each atom or group that was taken out, relaxed and at rest, over the untouched slab's and the free projectile's. The other methods' are single points on r²SCAN's structures.", "lasting_energy_eV (negative is downhill)": {"r²SCAN": 4.83, "r²SCAN+rVV10": 4.9, "PBEsol": 4.55, "RPBE": 4.25}, "methods_on_its_sign": "they agree", "starting_places_with_no_like_atom_within_1_Å": "1 Si and 1 O", "the_furthest_moves_of_over_1_Å": ["O from 3.08 -0.20 -6.25 to 4.95 -0.67 -6.48", "O from 2.16 0.36 -3.85 to 2.49 0.07 -5.71", "Si from 1.05 1.44 -4.33 to 0.44 2.28 -4.84"]}, "starting_structure": {"about": "36 atoms at and beneath the first contact, relaxed in r²SCAN. All places are in Cartesian Å, with x and y from the aim, and z from the host's top. The line of flight crosses x = y = 0 at z = -0.43.", "cell": [[11.864, 12.041, 0.0], [-12.232, 12.041, 0.0], [0.0, 0.0, 24.7]], "r²SCAN_gap_on_these_k-points_eV": 6.52, "atoms": ["F -3.47 -3.41 0.84", "F 4.38 -0.66 0.21", "F 0.69 4.68 0.00", "Si -4.07 -2.71 -0.43", "F -0.52 -1.76 -0.51", "O -3.09 -1.49 -0.82", "O 2.31 3.04 -1.17", "O -1.46 0.58 -1.22", "O 4.26 -2.74 -1.27", "Si 0.91 3.88 -1.33", "Si -1.64 -1.02 -1.35", "Si 3.90 2.93 -1.49", "O -0.38 2.92 -1.55", "O 4.41 1.49 -2.00", "Si -1.22 1.77 -2.29", "O 0.96 4.95 -2.56", "O -2.67 2.32 -2.78", "O -1.50 -1.39 -2.91", "O 2.97 -4.13 -3.13", "O 0.83 -2.51 -3.39", "O -0.38 1.24 -3.60", "Si -3.98 2.33 -3.73", "O 2.16 0.36 -3.85", "O 1.62 2.88 -3.90", "Si -0.59 -2.09 -4.04", "Si 1.39 4.47 -4.05", "Si 2.20 -3.07 -4.07", "O 4.83 0.20 -4.27", "O 3.32 -1.94 -4.32", "Si 1.05 1.44 -4.33", "O -1.47 -3.37 -4.56", "Si 3.37 -0.37 -4.67", "O -3.58 1.78 -5.20", "O -0.40 -1.09 -5.33", "O 0.97 1.39 -5.97", "Si -1.46 -0.90 -6.58"]}, "notes_on_the_results": {"doubts": ["The total energy rose by up to 1.24 eV (5% of the impact's energy)."]}, "run_times": ["r²SCAN relaxation in VASP, 2 runs (190 atoms): 3,731 to 4,796 s each on 32 vCPUs (AMD EPYC, Intel Xeon).", "single points of a free atom or molecule in VASP, in several spin states (r²SCAN), 2 runs (1 atoms): 32 to 34 s each on 16 vCPUs (AMD EPYC, Intel Xeon).", "a leg of a r²SCAN trajectory in VASP, 6 runs (191 atoms): 1,986 to 7,430 s each on 32 vCPUs (AMD EPYC, Intel Xeon).", "single points in VASP (r²SCAN, r²SCAN+rVV10, PBEsol, RPBE), 3 runs (190 to 191 atoms): 766 to 1,447 s each on 32 vCPUs (AMD EPYC).", "single points of a free atom or molecule in VASP, in several spin states (r²SCAN, r²SCAN+rVV10, PBEsol, RPBE) (1 atoms): 54 s on 16 vCPUs (AMD EPYC).", "r²SCAN relaxation in VASP, after an impact (190 atoms): 8,545 s on 32 vCPUs (Intel Xeon).", "r²SCAN single point in VASP, with Bader's charges by critic2 (190 atoms): 680 s on 32 vCPUs (AMD EPYC).", "single point in VASP (r²SCAN), 2 runs (190 to 191 atoms): 512 to 687 s each on 32 vCPUs (AMD EPYC)."]}